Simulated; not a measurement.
{"material": "Pnma GeS(100) on I-42d CuInSe₂(110)", "family": "junctions of semiconductors and insulators", "design": {"substrate": "CuInSe2", "film": "GeS", "fit": 1}, "method": "One abrupt interface between two stoichiometric slabs in vacuum, at 0 K, with the film strained to the substrate. Indices are on the axes of each space group's standard setting. Each crystal was relaxed beforehand in r²SCAN+rVV10 in VASP. The learned potential PET-MAD ranked its faces and endings, and with D3 chose the arrangement, and but for magnetic metals and some other magnets set the film's thinning and inner displacements and each slab's far face, which DFT holds as they are. r²SCAN+rVV10 in our DFT code (PAW, 480 eV, dipole correction) relaxed up to 6 Å on each side of the interface, and the same atoms of each slab alone, for up to three pairs of endings. The values are those of the pair with the highest work of separation less the cost of its two cuts, which is the potential's less what the bare slabs gain in DFT. Band edges are those of the unstrained bulk crystals in HSE06, plus any spin–orbit shift from r²SCAN in VASP, lined up by the atoms' potentials in each slab's middle, and followed to the interface along any field there.", "check_against_measurements": {"summary": "The valence offsets were compared with published measurements on 103 pairs, whatever face was measured, and the conduction offsets on 40, many of them derived from measured gaps. They were 0.91 and 0.93 eV off (root mean square). Half of the valence offsets were within 0.38 eV, but 19 missed by over 1 eV, and the worst by 3.9 eV. Sorted afterwards, those with a face that is said to be made neutral by a partly filled plane, or with a warning of a field, did no better than predicting no change, and those with a gap of over 6 eV were about 1.2 eV off. The work and the dipole are unchecked. About a fifth of the library was added after this comparison: most of its magnets, ordered alloys and semimetals, every crystal of over 24 atoms, and those with Pr, Nd or a noble gas.", "properties": {"valence offset": {"bar": "missed, with a mean error in a change of 0.92 eV, against a bar of 0.35 and 1.76 for predicting no change", "least_change_taken_as_resolved": "0.95 eV"}, "conduction offset": {"bar": "missed, with a mean error in a change of 0.70 eV, against a bar of 0.35 and 1.42 for predicting no change", "least_change_taken_as_resolved": "0.95 eV"}}}, "known_limit": "Our DFT code often warns that a k-mesh, which is shifted off Γ, lacks the crystal's symmetry. For 107 bulk crystals with that warning, the HSE06 gaps were within 0.1 eV of VASP's. Its effect on the slabs is untested.", "warnings": ["Nothing tests how far the two crystals would react in time, or whether this interface could be grown. Other faces, endings or oxygen contents can give very different values."], "caution": "Some of these results are doubtful; see the notes after them.", "substrate": {"formula": "CuInSe2", "space_group": "I-42d", "lattice_lengths_A": [5.786, 5.786, 11.613], "face": "(110)", "cells_in_the_ending": 1, "outer_planes_before_relaxing": "CuInSe₂, CuInSe₂ at 2.2 Å", "on_the_relaxed_bare_face": "each element's outermost atom lies at a depth of 0.0 Å for Se, 0.9 Å for In and 0.9 Å for Cu", "hse06_gap_eV": 0.74, "r2scan_rvv10_gap_without_spin_orbit_coupling_eV": 0.03, "spin_orbit_coupling_included": true, "bare_ionisation_energy_eV": 5.55, "bare_electron_affinity_eV": 4.81}, "film": {"formula": "GeS", "space_group": "Pnma", "lattice_lengths_A": [10.519, 3.602, 4.409], "face": "(100)", "cells_in_the_ending": 1, "outer_planes_before_relaxing": "GeS, GeS at 2.5 Å", "on_the_relaxed_bare_face": "each element's outermost atom lies at a depth of 0.0 Å for Ge and 0.3 Å for S", "note": "The lattice lengths are the unstrained crystal's, and the bare levels the strained film's.", "hse06_gap_eV": 1.69, "r2scan_rvv10_gap_without_spin_orbit_coupling_eV": 1.3, "spin_orbit_coupling_included": true, "bare_ionisation_energy_eV": 5.15, "bare_electron_affinity_eV": 3.46}, "fit": "6 cells of GeS(100) on 2 of CuInSe₂(110), with [010] along [1-11], in 95.0 Å² and 208 atoms; the film is strained by +4.8% and −4.8% in the plane and +0.2% along its normal", "values": {"valence_offset_eV": -0.06, "conduction_offset_eV": 0.88, "work_of_separation_J_per_m2": 0.33, "shortest_distance_across_A": 2.81, "interface_dipole_eV": -0.46, "alignment": "between types I and II, as the two valence edges are nearly level"}, "standard_errors": {}, "definitions": {"valence_offset_eV": "The film's valence edge less the substrate's.", "conduction_offset_eV": "The film's conduction edge less the substrate's.", "work_of_separation_J_per_m2": "The energy to part the interface into two relaxed slabs, with the film still strained.", "shortest_distance_across_A": "The shortest distance between an atom of the substrate and one of the film.", "interface_dipole_eV": "How far joining raises the film's levels against the substrate's, from where a common vacuum level puts them."}, "search": ["the learned potential PET-MAD, with D3's dispersion, relaxed 32 placings, and has a work of separation of 0.31 J/m² for this one", "CuInSe₂ ends, before relaxing and in one cell of its face, in CuInSe₂, CuInSe₂ at 2.2 Å", "GeS ends, before relaxing and in one cell of its face, in GeS, GeS at 2.5 Å"], "other_endings": [], "bonding": "shortest distance across 2.81 Å (Ge–Se, the film's atom first); contacts within 1.17 times their covalent radii and 0.7 Å of both atoms' shortest: Ge–In 1.1 per nm² at 2.85 Å", "structure": {"cell_A": [[7.103, 0.0, 0.0], [2.323, 13.378, 0.0], [0.0, 0.0, 60.48]], "symbols": "Se Cu In Se Se Cu In Se Se Cu In Se Se Cu In Se Se Cu In Se Se Cu In Se Se Cu In Se Se Cu In Se Se Cu In Se Se Cu In Se Se Cu In Se Se Cu In Se Se Cu In Se Se Cu In Se Se Cu In Se Se Cu In Se Se Cu In Se Se Cu In Se Se Cu In Se Se Cu In Se Se Cu In Se Se Cu In Se Ge S S Ge Ge S S Ge Ge S S Ge Ge S S Ge Ge S S Ge Ge S S Ge Ge S S Ge Ge S S Ge Ge S S Ge Ge S S Ge Ge S S Ge Ge S S Ge Ge S S Ge Ge S S Ge Ge S S Ge Ge S S Ge Ge S S Ge Ge S S Ge Ge S S Ge Ge S S Ge Ge S S Ge Ge S S Ge Ge S S Ge Ge S S Ge Ge S S Ge Ge S S Ge Ge S S Ge Ge S S Ge Ge S S Ge Ge S S Ge", "substrate_atoms": 88, "positions_from_the_learned_potential_A": [[4.72, 4.08, 6.7], [2.67, 3.07, 7.43], [2.8, 13.2, 7.41], [2.55, 0.93, 6.54], [1.19, 4.34, 8.75], [3.31, 0.13, 8.65], [5.92, 3.27, 8.85], [5.73, 0.69, 8.98], [2.28, 0.76, 10.75], [9.42, 13.37, 10.86], [2.36, 3.38, 10.87], [4.8, 4.27, 11.01], [5.99, 0.94, 12.8], [5.91, 3.34, 12.92], [3.55, -0.0, 12.92], [1.1, 4.08, 13.05], [4.65, 4.08, 14.84], [2.36, 3.34, 14.97], [0.0, 0.0, 14.97], [2.44, 0.94, 15.09], [1.24, 4.28, 16.89], [3.55, 0.0, 17.01], [5.91, 3.34, 17.01], [5.85, 0.74, 17.14], [2.29, 0.74, 18.94], [0.0, 0.0, 19.06], [2.36, 3.34, 19.06], [4.79, 4.28, 19.18], [5.99, 0.94, 20.98], [5.91, 3.34, 21.1], [3.55, -0.0, 21.1], [1.1, 4.08, 21.23], [4.63, 4.07, 22.99], [2.32, 3.38, 23.21], [7.09, 0.01, 23.16], [2.41, 0.96, 23.26], [1.25, 4.28, 25.17], [3.44, 0.01, 25.21], [5.92, 3.35, 25.15], [5.76, 0.75, 25.28], [2.33, 0.74, 27.19], [2.56, 13.2, 26.71], [2.39, 3.31, 27.38], [4.79, 4.36, 27.22], [2.33, 10.77, 6.7], [7.38, 9.76, 7.43], [5.19, 6.52, 7.41], [7.27, 7.62, 6.54], [5.91, 11.03, 8.75], [8.02, 6.82, 8.65], [3.53, 9.95, 8.85], [3.34, 7.38, 8.98], [7.0, 7.45, 10.75], [4.7, 6.68, 10.86], [7.07, 10.07, 10.87], [2.41, 10.96, 11.01], [3.6, 7.63, 12.8], [3.52, 10.03, 12.92], [8.26, 6.69, 12.92], [5.81, 10.77, 13.05], [2.26, 10.77, 14.84], [7.07, 10.03, 14.97], [4.71, 6.69, 14.97], [7.15, 7.63, 15.09], [5.95, 10.97, 16.89], [8.26, 6.69, 17.01], [3.52, 10.03, 17.01], [3.46, 7.42, 17.14], [7.01, 7.42, 18.94], [4.71, 6.69, 19.06], [7.07, 10.03, 19.06], [2.4, 10.97, 19.18], [3.6, 7.63, 20.98], [3.52, 10.03, 21.1], [8.26, 6.69, 21.1], [5.81, 10.77, 21.23], [2.25, 10.79, 22.98], [7.05, 10.06, 23.19], [4.71, 6.67, 23.14], [7.12, 7.64, 23.25], [5.97, 11.0, 25.12], [8.09, 6.67, 25.22], [3.55, 10.03, 25.11], [3.33, 7.44, 25.22], [7.11, 7.34, 27.27], [5.02, 6.64, 26.62], [7.25, 9.85, 27.1], [2.5, 10.92, 27.28], [3.31, 10.62, 53.94], [8.6, 12.21, 53.6], [3.47, 10.0, 51.61], [1.76, 8.4, 51.28], [3.13, 11.8, 48.57], [8.52, 10.2, 48.27], [3.39, 7.97, 46.21], [8.66, 9.57, 45.91], [3.22, 10.68, 43.3], [8.49, 12.28, 42.99], [3.37, 10.05, 40.94], [1.65, 8.45, 40.64], [3.13, 11.8, 38.03], [8.52, 10.2, 37.73], [3.39, 7.97, 35.67], [8.66, 9.57, 35.37], [3.28, 10.75, 32.74], [8.51, 12.36, 32.26], [3.47, 10.1, 30.44], [1.85, 8.4, 30.01], [0.58, 1.7, 53.94], [5.87, 3.29, 53.6], [0.74, 1.08, 51.61], [8.45, 12.86, 51.28], [7.5, 2.88, 48.57], [5.78, 1.28, 48.27], [2.98, 12.43, 46.21], [5.93, 0.65, 45.91], [0.49, 1.76, 43.3], [5.76, 3.36, 42.99], [0.64, 1.13, 40.94], [8.35, 12.91, 40.64], [7.5, 2.88, 38.03], [5.78, 1.28, 37.73], [2.98, 12.43, 35.67], [5.93, 0.65, 35.37], [0.56, 1.67, 32.63], [5.85, 3.29, 32.48], [0.63, 1.24, 30.23], [8.34, 12.99, 29.9], [6.87, 10.62, 53.94], [5.05, 12.21, 53.6], [7.02, 10.0, 51.61], [5.31, 8.4, 51.28], [6.68, 11.8, 48.57], [4.97, 10.2, 48.27], [6.95, 7.97, 46.21], [5.11, 9.57, 45.91], [6.77, 10.68, 43.3], [4.94, 12.28, 42.99], [6.92, 10.05, 40.94], [5.2, 8.45, 40.64], [6.68, 11.8, 38.03], [4.97, 10.2, 37.73], [6.95, 7.97, 35.67], [5.11, 9.57, 35.37], [6.79, 10.75, 32.54], [5.02, 12.29, 32.41], [6.99, 9.97, 30.04], [5.18, 8.41, 29.95], [4.13, 1.7, 53.94], [2.32, 3.29, 53.6], [4.29, 1.08, 51.61], [4.9, 12.86, 51.28], [3.95, 2.88, 48.57], [2.23, 1.28, 48.27], [6.54, 12.43, 46.21], [2.38, 0.65, 45.91], [4.04, 1.76, 43.3], [2.21, 3.36, 42.99], [4.19, 1.13, 40.94], [4.79, 12.91, 40.64], [3.95, 2.88, 38.03], [2.23, 1.28, 37.73], [6.54, 12.43, 35.67], [2.38, 0.65, 35.37], [4.1, 1.68, 32.62], [2.28, 3.31, 32.26], [4.22, 1.22, 30.23], [4.78, 13.05, 29.69], [3.72, 6.16, 53.94], [1.91, 7.75, 53.6], [3.88, 5.54, 51.61], [2.16, 3.94, 51.28], [3.54, 7.34, 48.57], [1.82, 5.74, 48.27], [3.8, 3.51, 46.21], [1.97, 5.11, 45.91], [3.63, 6.22, 43.3], [1.8, 7.82, 42.99], [3.78, 5.59, 40.94], [2.06, 3.99, 40.64], [3.54, 7.34, 38.03], [1.82, 5.74, 37.73], [3.8, 3.51, 35.67], [1.97, 5.11, 35.37], [3.73, 6.2, 32.68], [1.89, 7.8, 32.37], [3.91, 5.51, 30.32], [2.12, 4.12, 30.06], [7.28, 6.16, 53.94], [5.46, 7.75, 53.6], [7.43, 5.54, 51.61], [5.72, 3.94, 51.28], [7.09, 7.34, 48.57], [5.37, 5.74, 48.27], [7.36, 3.51, 46.21], [5.52, 5.11, 45.91], [7.18, 6.22, 43.3], [5.35, 7.82, 42.99], [7.33, 5.59, 40.94], [5.61, 3.99, 40.64], [7.09, 7.34, 38.03], [5.37, 5.74, 37.73], [7.36, 3.51, 35.67], [5.52, 5.11, 35.37], [7.28, 6.19, 32.68], [5.47, 7.78, 32.31], [7.43, 5.54, 30.3], [5.73, 3.78, 30.07]], "relaxed_positions_A": [[4.72, 4.08, 6.7], [2.67, 3.07, 7.43], [2.8, 13.2, 7.41], [2.55, 0.93, 6.54], [1.19, 4.34, 8.75], [3.31, 0.13, 8.65], [5.92, 3.27, 8.85], [5.73, 0.69, 8.98], [2.28, 0.76, 10.75], [9.42, 13.37, 10.86], [2.36, 3.38, 10.87], [4.8, 4.27, 11.01], [5.99, 0.94, 12.8], [5.91, 3.34, 12.92], [3.55, 0.0, 12.92], [1.1, 4.08, 13.05], [4.65, 4.08, 14.84], [2.36, 3.34, 14.97], [0.0, 0.0, 14.97], [2.44, 0.94, 15.09], [1.24, 4.28, 16.89], [3.55, 0.0, 17.01], [5.91, 3.34, 17.01], [5.85, 0.74, 17.14], [2.29, 0.74, 18.94], [0.0, 0.0, 19.06], [2.36, 3.34, 19.06], [4.79, 4.28, 19.18], [5.99, 0.94, 20.98], [5.91, 3.34, 21.1], [3.55, 0.0, 21.1], [1.1, 4.08, 21.23], [4.64, 4.08, 23.0], [2.34, 3.37, 23.19], [7.09, 0.01, 23.15], [2.41, 0.95, 23.27], [1.27, 4.27, 25.16], [3.44, 0.01, 25.22], [5.94, 3.36, 25.14], [5.75, 0.76, 25.27], [2.37, 0.7, 27.22], [2.62, 13.22, 26.65], [2.43, 3.26, 27.33], [4.8, 4.37, 27.23], [2.33, 10.77, 6.7], [7.38, 9.76, 7.43], [5.19, 6.52, 7.41], [7.27, 7.62, 6.54], [5.91, 11.03, 8.75], [8.02, 6.82, 8.65], [3.53, 9.95, 8.85], [3.34, 7.38, 8.98], [7.0, 7.45, 10.75], [4.7, 6.68, 10.86], [7.07, 10.07, 10.87], [2.41, 10.96, 11.01], [3.6, 7.63, 12.8], [3.52, 10.03, 12.92], [8.26, 6.69, 12.92], [5.81, 10.77, 13.05], [2.26, 10.77, 14.84], [7.07, 10.03, 14.97], [4.71, 6.69, 14.97], [7.15, 7.63, 15.09], [5.95, 10.97, 16.89], [8.26, 6.69, 17.01], [3.52, 10.03, 17.01], [3.46, 7.42, 17.14], [7.01, 7.42, 18.94], [4.71, 6.69, 19.06], [7.07, 10.03, 19.06], [2.4, 10.97, 19.18], [3.6, 7.63, 20.98], [3.52, 10.03, 21.1], [8.26, 6.69, 21.1], [5.81, 10.77, 21.23], [2.25, 10.79, 22.99], [7.06, 10.04, 23.17], [4.7, 6.69, 23.14], [7.13, 7.63, 23.26], [5.97, 11.0, 25.1], [8.11, 6.66, 25.24], [3.55, 10.04, 25.12], [3.34, 7.45, 25.23], [7.12, 7.33, 27.28], [5.05, 6.64, 26.58], [7.26, 9.85, 27.07], [2.49, 10.96, 27.29], [3.3, 10.52, 53.9], [8.59, 12.11, 53.56], [3.46, 9.9, 51.56], [1.74, 8.3, 51.23], [3.12, 11.7, 48.52], [8.5, 10.1, 48.22], [3.38, 7.87, 46.16], [8.65, 9.47, 45.86], [3.21, 10.58, 43.25], [8.48, 12.18, 42.95], [3.36, 9.95, 40.9], [1.64, 8.35, 40.59], [3.12, 11.7, 37.98], [8.5, 10.1, 37.69], [3.38, 7.87, 35.63], [8.65, 9.47, 35.33], [3.29, 10.74, 32.74], [8.52, 12.32, 32.3], [3.49, 10.06, 30.45], [1.85, 8.39, 30.0], [0.57, 1.6, 53.9], [5.86, 3.19, 53.56], [0.73, 0.98, 51.56], [8.43, 12.76, 51.23], [7.49, 2.78, 48.52], [5.77, 1.18, 48.22], [2.97, 12.33, 46.16], [5.92, 0.55, 45.86], [0.47, 1.66, 43.25], [5.75, 3.26, 42.95], [0.62, 1.03, 40.9], [8.33, 12.81, 40.59], [7.49, 2.78, 37.98], [5.77, 1.18, 37.69], [2.97, 12.33, 35.63], [5.92, 0.55, 35.33], [0.56, 1.69, 32.65], [5.85, 3.29, 32.49], [0.66, 1.19, 30.26], [8.35, 12.96, 29.96], [6.85, 10.52, 53.9], [5.04, 12.11, 53.56], [7.01, 9.9, 51.56], [5.29, 8.3, 51.23], [6.67, 11.7, 48.52], [4.95, 10.1, 48.22], [6.93, 7.87, 46.16], [5.1, 9.47, 45.86], [6.76, 10.58, 43.25], [4.93, 12.18, 42.95], [6.91, 9.95, 40.9], [5.19, 8.35, 40.59], [6.67, 11.7, 37.98], [4.95, 10.1, 37.69], [6.93, 7.87, 35.63], [5.1, 9.47, 35.33], [6.8, 10.72, 32.54], [5.03, 12.3, 32.38], [7.02, 9.96, 30.07], [5.2, 8.4, 29.98], [4.12, 1.6, 53.9], [2.31, 3.19, 53.56], [4.28, 0.98, 51.56], [4.88, 12.76, 51.23], [3.94, 2.78, 48.52], [2.22, 1.18, 48.22], [6.52, 12.33, 46.16], [2.36, 0.55, 45.86], [4.02, 1.66, 43.25], [2.19, 3.26, 42.95], [4.17, 1.03, 40.9], [4.78, 12.81, 40.59], [3.94, 2.78, 37.98], [2.22, 1.18, 37.69], [6.52, 12.33, 35.63], [2.36, 0.55, 35.33], [4.09, 1.69, 32.64], [2.27, 3.32, 32.26], [4.22, 1.2, 30.26], [4.79, 12.98, 29.81], [3.71, 6.06, 53.9], [1.9, 7.65, 53.56], [3.87, 5.44, 51.56], [2.15, 3.84, 51.23], [3.53, 7.24, 48.52], [1.81, 5.64, 48.22], [3.79, 3.41, 46.16], [1.95, 5.01, 45.86], [3.62, 6.12, 43.25], [1.78, 7.72, 42.95], [3.76, 5.49, 40.9], [2.05, 3.89, 40.59], [3.53, 7.24, 37.98], [1.81, 5.64, 37.69], [3.79, 3.41, 35.63], [1.95, 5.01, 35.33], [3.73, 6.19, 32.68], [1.9, 7.79, 32.37], [3.92, 5.52, 30.32], [2.11, 4.11, 30.04], [7.26, 6.06, 53.9], [5.45, 7.65, 53.56], [7.42, 5.44, 51.56], [5.7, 3.84, 51.23], [7.08, 7.24, 48.52], [5.36, 5.64, 48.22], [7.34, 3.41, 46.16], [5.51, 5.01, 45.86], [7.17, 6.12, 43.25], [5.34, 7.72, 42.95], [7.32, 5.49, 40.9], [5.6, 3.89, 40.59], [7.08, 7.24, 37.98], [5.36, 5.64, 37.69], [7.34, 3.41, 35.63], [5.51, 5.01, 35.33], [7.3, 6.17, 32.69], [5.48, 7.76, 32.33], [7.42, 5.56, 30.31], [5.72, 3.82, 30.08]], "largest_force_eV_per_A": 0.02}, "notes_on_the_results": {"warnings": ["r²SCAN all but closes CuInSe₂'s gap, so its edges are less sure."]}, "run_times": ["structure search with the learned potential PET-MAD and D3 (208 atoms): 297 s on 16 vCPUs (Intel Xeon).", "r²SCAN+rVV10 potentials and edges of a bulk crystal in our DFT code, 2 runs (8 atoms): 6 to 10 s each on 16 vCPUs (AMD EPYC, Intel Xeon).", "HSE06 band edges of a bulk crystal in our DFT code, 2 runs (8 atoms): 6 to 13 s each on 16 vCPUs (AMD EPYC).", "r²SCAN+rVV10 relaxation of a slab in our DFT code, 3 runs (88 to 208 atoms): 69 to 996 s each on 16 vCPUs (AMD EPYC).", "r²SCAN+rVV10 single point of a slab in our DFT code (208 atoms): 302 s on 60 vCPUs (AMD EPYC).", "r²SCAN+rVV10 single point of a slab in our DFT code, 2 runs (88 to 120 atoms): 94 to 117 s each on 16 vCPUs (AMD EPYC)."]}